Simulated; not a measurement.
{"material": "Fm-3m Ag(110) on I4₁22 CdAs₂(110)", "family": "metals on semiconductors and insulators", "design": {"substrate": "CdAs2", "film": "Ag", "fit": 1}, "method": "One abrupt interface between two stoichiometric slabs in vacuum, at 0 K, with the film strained to the substrate. Indices are on the axes of each space group's standard setting. Each crystal was relaxed beforehand in r²SCAN+rVV10 in VASP. The learned potential PET-MAD ranked its faces and endings, and with D3 chose the arrangement, and but for magnetic metals and some other magnets set the film's thinning and inner displacements and each slab's far face, which DFT holds as they are. r²SCAN+rVV10 in our DFT code (PAW, 480 eV, dipole correction) relaxed up to 6 Å on each side of the interface, and the same atoms of each slab alone, for up to three pairs of endings. The values are those of the pair with the highest work of separation less the cost of its two cuts, which is the potential's less what the bare slabs gain in DFT. Band edges are those of the unstrained bulk crystals in HSE06, plus any spin–orbit shift from r²SCAN in VASP, lined up by the atoms' potentials in each slab's middle, and followed to the interface along any field there.", "check_against_measurements": {"summary": "The barriers were compared with published measurements on 249 pairs, whatever face was measured and with a pair's two barriers related by its measured gap, and were 0.45 eV off for electrons and 0.53 for holes (root mean square), with the largest misses on wide gaps. Their differences between two substrates under one metal beat predicting none, though for electrons only narrowly without the gaps of over 5 eV, but those between two metals on one substrate didn't: they were 0.44 eV off against 0.38, though 70% of those measured at 0.2 eV or more had the right sign. The works were compared with those of 62 pairs, mostly from liquid drops on ceramics or glass and then raised by 28% (the median by which the solid metals' calculated surface energies exceed their liquids' measured surface tensions), and were 0.76 J/m² too high on average, most of all on nitrides, SiC and diamond, and their differences were worse than predicting none (1.04 against 0.54 J/m²). The dipole is unchecked. Where two metals' barriers were calculated to differ by 0.65 eV or more, the measured difference was typically a third of that, so a ranking of metals is the calculation's, and may not hold in real contacts. The 25 electron barriers that were calculated at 0.6 eV or less, with 1.5 eV or more for holes, were 0.5 eV too low on average. About a fifth of the library was added after this comparison: most of its magnets, ordered alloys and semimetals, every crystal of over 24 atoms, and those with Pr, Nd or a noble gas. Eleven electron barriers with those metals, seven of them Cr's, were then 0.77 eV off, or 0.43 without Cr on BN, which was 2.2 eV too low. Three more were stopped unfinished.", "properties": {"electron barrier": {"bar": "missed, with an error in a change of substrate of 0.63 eV, against a bar of 0.40 and 1.31 for predicting no change", "least_change_taken_as_resolved": "0.65 eV"}, "hole barrier": {"bar": "missed, with an error in a change of substrate of 0.80 eV, against a bar of 0.40 and 1.71 for predicting no change", "least_change_taken_as_resolved": "0.8 eV"}}, "failed": {"a barrier's change between two metals on one substrate": "an error of 0.44 eV, against a bar of 0.40 and 0.38 for predicting no change", "work of separation": "an error in a change of 1.04 J/m², against a bar of 0.45 and 0.54 for predicting no change"}}, "known_limit": "Against measurements of liquid metals on crystals with a gap, this method's works of separation did worse than predicting no change. They are those of ideal, clean faces, and can be many times the measured ones, above all on diamond, SiC and nitrides. Our DFT code often warns that a k-mesh, which is shifted off Γ, lacks the crystal's symmetry. For 107 bulk crystals with that warning, the HSE06 gaps were within 0.1 eV of VASP's. Its effect on the slabs is untested.", "warnings": ["Nothing tests how far the two crystals would react in time, or whether this interface could be grown. Other faces, endings or oxygen contents can give very different values."], "caution": "Some of these results are doubtful; see the notes after them.", "substrate": {"formula": "CdAs2", "space_group": "I4_122", "lattice_lengths_A": [7.997, 7.997, 4.701], "face": "(110)", "cells_in_the_ending": 2, "outer_planes_before_relaxing": "Cd, As₄ at 1.8 Å, Cd₂ at 2.8 Å", "on_the_relaxed_bare_face": "each element's outermost atom lies at a depth of 0.0 Å for Cd and 1.0 Å for As", "hse06_gap_eV": 0.91, "r2scan_rvv10_gap_without_spin_orbit_coupling_eV": 0.6, "spin_orbit_coupling_included": true, "bare_ionisation_energy_eV": 4.53, "bare_electron_affinity_eV": 3.62}, "film": {"formula": "Ag", "space_group": "Fm-3m", "lattice_lengths_A": [4.083, 4.083, 4.083], "face": "(110)", "cells_in_the_ending": 1, "outer_planes_before_relaxing": "Ag, Ag at 1.4 Å, Ag at 2.9 Å", "note": "The lattice lengths are the unstrained crystal's, and the bare levels the strained film's.", "bare_work_function_eV": 4.26}, "fit": "9 cells of Ag(110) on 4 of CdAs₂(110), with [3-3-2] along [001], in 106.3 Å² and 168 atoms; the film is strained by +2.9% and −2.6% in the plane and +0.4% along its normal", "values": {"electron_barrier_eV": 0.21, "hole_barrier_eV": 0.7, "work_of_separation_J_per_m2": 1.39, "shortest_distance_across_A": 2.64, "interface_dipole_eV": 0.44}, "standard_errors": {"electron_barrier_eV": 0.2, "hole_barrier_eV": 0.2, "interface_dipole_eV": 0.2}, "definitions": {"electron_barrier_eV": "The substrate's conduction edge less the Fermi level.", "hole_barrier_eV": "The Fermi level less the substrate's valence edge.", "work_of_separation_J_per_m2": "The energy to part the interface into two relaxed slabs, with the film still strained.", "shortest_distance_across_A": "The shortest distance between an atom of the substrate and one of the film.", "interface_dipole_eV": "How far joining raises the film's levels against the substrate's, from where a common vacuum level puts them.", "standard_errors": "Rough allowances for tied endings, a field in a slab, charge in r²SCAN's bands or a semimetal's gap on the k-mesh. They aren't statistical, and leave out the method's own error."}, "search": ["the learned potential PET-MAD, with D3's dispersion, relaxed 32 placings, and has a work of separation of 1.42 J/m² for this one", "CdAs₂(110) is made neutral by a partly filled outer plane, and ends, before relaxing and in 2 cells of its face, in Cd, As₄ at 1.8 Å, Cd₂ at 2.8 Å"], "other_endings": [], "bonding": "shortest distance across 2.64 Å (Ag–As, the film's atom first); contacts within 1.17 times their covalent radii and 0.7 Å of both atoms' shortest: Ag–As 7.5 per nm² at 2.64–2.95 Å, Ag–Cd 11.3 per nm² at 2.70–3.30 Å", "structure": {"cell_A": [[-9.402, 0.0, 0.0], [-4.701, -11.309, 0.0], [0.0, 0.0, 46.08]], "symbols": "Cd As As As As Cd Cd As As As As Cd Cd As As As As Cd Cd As As As As Cd Cd As As As As Cd Cd As As As As Cd Cd As As As As Cd Cd As As As As Cd Cd As As As As Cd Cd As As As As Cd Cd As As As As Cd Cd As As As As Cd Cd As As As As Cd Cd As As As As Cd Cd As As As As Cd Cd As As As As Cd Ag Ag Ag Ag Ag Ag Ag Ag Ag Ag Ag Ag Ag Ag Ag Ag Ag Ag Ag Ag Ag Ag Ag Ag Ag Ag Ag Ag Ag Ag Ag Ag Ag Ag Ag Ag Ag Ag Ag Ag Ag Ag Ag Ag Ag Ag Ag Ag Ag Ag Ag Ag Ag Ag Ag Ag Ag Ag Ag Ag Ag Ag Ag Ag Ag Ag Ag Ag Ag Ag Ag Ag", "substrate_atoms": 96, "positions_from_the_learned_potential_A": [[-4.68, -0.05, 6.56], [-7.54, -10.19, 8.03], [-8.77, -6.67, 7.9], [-5.34, -4.64, 7.9], [-6.57, -1.12, 8.04], [-5.77, -8.31, 9.08], [-8.33, -3.0, 9.08], [-7.67, -6.71, 10.07], [-8.82, -10.23, 10.11], [-5.27, -1.07, 10.12], [-6.44, -4.61, 10.07], [-7.05, 0.0, 11.85], [-4.7, -5.65, 11.85], [-5.29, -10.24, 13.61], [-6.46, -6.73, 13.61], [-7.64, -4.58, 13.61], [-8.81, -1.07, 13.61], [-8.23, -8.48, 14.68], [-5.88, -2.83, 14.68], [-5.29, -6.73, 15.75], [-6.46, -10.24, 15.75], [-7.64, -1.07, 15.75], [-8.81, -4.58, 15.75], [-4.7, 0.0, 17.51], [-7.05, -5.65, 17.51], [-7.64, -10.24, 19.26], [-8.81, -6.73, 19.26], [-5.29, -4.58, 19.26], [-6.46, -1.07, 19.26], [-5.88, -8.48, 20.33], [-8.23, -2.83, 20.33], [-7.64, -6.73, 21.4], [-8.81, -10.24, 21.4], [-5.29, -1.07, 21.4], [-6.46, -4.58, 21.4], [-7.09, -0.09, 23.19], [-4.61, -5.52, 23.13], [-5.2, -10.24, 24.85], [-6.46, -6.73, 24.66], [-7.64, -4.6, 24.8], [-8.9, -1.13, 24.94], [-8.16, -8.62, 25.5], [-5.97, -2.76, 25.83], [-5.37, -6.81, 26.84], [-6.42, -10.22, 26.99], [-7.66, -1.14, 27.07], [-8.67, -4.63, 27.03], [-7.35, -7.88, 28.39], [-9.38, -0.05, 6.56], [-12.24, -10.19, 8.03], [-4.07, -6.67, 7.9], [-10.04, -4.64, 7.9], [-1.86, -1.12, 8.04], [-10.47, -8.31, 9.08], [-3.63, -3.0, 9.08], [-2.97, -6.71, 10.07], [-13.53, -10.23, 10.11], [-0.57, -1.07, 10.12], [-11.14, -4.61, 10.07], [-2.35, 0.0, 11.85], [-9.4, -5.65, 11.85], [-9.99, -10.24, 13.61], [-11.16, -6.73, 13.61], [-2.94, -4.58, 13.61], [-4.11, -1.07, 13.61], [-3.53, -8.48, 14.68], [-1.18, -2.83, 14.68], [-9.99, -6.73, 15.75], [-11.16, -10.24, 15.75], [-2.94, -1.07, 15.75], [-4.11, -4.58, 15.75], [-0.0, 0.0, 17.51], [-2.35, -5.65, 17.51], [-12.34, -10.24, 19.26], [-4.11, -6.73, 19.26], [-9.99, -4.58, 19.26], [-1.76, -1.07, 19.26], [-10.58, -8.48, 20.33], [-3.53, -2.83, 20.33], [-2.94, -6.73, 21.4], [-13.51, -10.24, 21.4], [-0.59, -1.07, 21.4], [-11.16, -4.58, 21.4], [-2.36, -0.03, 23.19], [-9.44, -5.67, 23.14], [-10.07, -10.36, 25.03], [-11.2, -6.75, 24.86], [-2.87, -4.56, 24.94], [-4.05, -1.09, 25.05], [-12.87, -8.54, 26.18], [-10.56, -2.83, 26.36], [-9.79, -6.78, 26.89], [-11.18, -10.32, 27.23], [-2.94, -1.0, 27.27], [-4.36, -4.62, 26.92], [-2.32, -5.58, 28.39], [-9.28, -4.39, 39.52], [-7.19, -5.65, 38.19], [-9.28, -4.39, 36.69], [-7.19, -5.65, 35.26], [-9.28, -4.4, 33.78], [-7.21, -5.62, 32.21], [-9.35, -4.3, 30.83], [-7.22, -5.26, 29.27], [-2.49, -5.65, 39.52], [-9.8, -6.91, 38.19], [-2.49, -5.65, 36.69], [-9.8, -6.91, 35.26], [-2.5, -5.65, 33.85], [-9.78, -6.9, 32.43], [-2.5, -5.67, 31.07], [-9.73, -6.98, 29.66], [-12.94, -10.68, 39.52], [-6.15, -0.62, 38.19], [-12.93, -10.68, 36.69], [-6.15, -0.63, 35.26], [-12.93, -10.68, 33.83], [-6.13, -0.64, 32.4], [-12.86, -10.7, 30.97], [-6.07, -0.56, 29.48], [-5.1, -6.91, 39.52], [-12.41, -8.16, 38.19], [-5.1, -6.91, 36.69], [-12.41, -8.17, 35.26], [-5.12, -6.89, 33.75], [-12.42, -8.16, 32.35], [-5.15, -6.91, 30.74], [-12.39, -8.25, 29.47], [-1.45, -0.62, 39.52], [-8.76, -1.88, 38.19], [-1.44, -0.62, 36.69], [-8.76, -1.88, 35.26], [-1.44, -0.63, 33.83], [-8.76, -1.89, 32.35], [-1.43, -0.63, 30.97], [-8.76, -1.73, 29.39], [-7.72, -8.16, 39.52], [-5.62, -9.42, 38.19], [-7.71, -8.16, 36.69], [-5.62, -9.42, 35.26], [-7.69, -8.16, 33.83], [-5.58, -9.43, 32.35], [-7.67, -8.25, 31.03], [-5.45, -9.68, 29.42], [-4.06, -1.88, 39.52], [-1.97, -3.14, 38.19], [-4.05, -1.88, 36.69], [-1.97, -3.14, 35.26], [-4.06, -1.9, 33.84], [-1.99, -3.14, 32.36], [-4.05, -1.83, 30.95], [-1.95, -2.91, 29.39], [-10.33, -9.42, 39.52], [-8.24, -10.68, 38.19], [-10.32, -9.42, 36.69], [-8.24, -10.68, 35.26], [-10.33, -9.42, 33.82], [-8.22, -10.7, 32.4], [-10.3, -9.44, 30.96], [-8.23, -10.69, 29.48], [-6.67, -3.14, 39.52], [-4.58, -4.39, 38.19], [-6.67, -3.14, 36.69], [-4.58, -4.4, 35.26], [-6.69, -3.15, 33.81], [-4.62, -4.39, 32.37], [-6.68, -3.03, 30.88], [-4.54, -4.25, 29.58]], "relaxed_positions_A": [[-4.68, -0.05, 6.56], [-7.54, -10.19, 8.03], [-8.77, -6.67, 7.9], [-5.34, -4.64, 7.9], [-6.57, -1.12, 8.04], [-5.77, -8.31, 9.08], [-8.33, -3.0, 9.08], [-7.67, -6.71, 10.07], [-8.82, -10.23, 10.11], [-5.27, -1.07, 10.12], [-6.44, -4.61, 10.07], [-7.05, 0.0, 11.85], [-4.7, -5.65, 11.85], [-5.29, -10.24, 13.61], [-6.46, -6.73, 13.61], [-7.64, -4.58, 13.61], [-8.81, -1.07, 13.61], [-8.23, -8.48, 14.68], [-5.88, -2.83, 14.68], [-5.29, -6.73, 15.75], [-6.46, -10.24, 15.75], [-7.64, -1.07, 15.75], [-8.81, -4.58, 15.75], [-4.7, 0.0, 17.51], [-7.05, -5.65, 17.51], [-7.64, -10.24, 19.26], [-8.81, -6.73, 19.26], [-5.29, -4.58, 19.26], [-6.46, -1.07, 19.26], [-5.88, -8.48, 20.33], [-8.23, -2.83, 20.33], [-7.64, -6.73, 21.4], [-8.81, -10.24, 21.4], [-5.29, -1.07, 21.4], [-6.46, -4.58, 21.4], [-7.09, -0.08, 23.17], [-4.62, -5.53, 23.11], [-5.21, -10.21, 24.83], [-6.43, -6.71, 24.73], [-7.64, -4.58, 24.84], [-8.9, -1.11, 24.92], [-8.13, -8.64, 25.38], [-5.99, -2.73, 25.9], [-5.39, -6.76, 26.94], [-6.35, -10.24, 27.03], [-7.69, -1.08, 27.1], [-8.67, -4.65, 27.07], [-7.6, -8.05, 28.25], [-9.38, -0.05, 6.56], [-12.24, -10.19, 8.03], [-4.07, -6.67, 7.9], [-10.04, -4.64, 7.9], [-1.86, -1.12, 8.04], [-10.47, -8.31, 9.08], [-3.63, -3.0, 9.08], [-2.97, -6.71, 10.07], [-13.53, -10.23, 10.11], [-0.57, -1.07, 10.12], [-11.14, -4.61, 10.07], [-2.35, 0.0, 11.85], [-9.4, -5.65, 11.85], [-9.99, -10.24, 13.61], [-11.16, -6.73, 13.61], [-2.94, -4.58, 13.61], [-4.11, -1.07, 13.61], [-3.53, -8.48, 14.68], [-1.18, -2.83, 14.68], [-9.99, -6.73, 15.75], [-11.16, -10.24, 15.75], [-2.94, -1.07, 15.75], [-4.11, -4.58, 15.75], [0.0, 0.0, 17.51], [-2.35, -5.65, 17.51], [-12.34, -10.24, 19.26], [-4.11, -6.73, 19.26], [-9.99, -4.58, 19.26], [-1.76, -1.07, 19.26], [-10.58, -8.48, 20.33], [-3.53, -2.83, 20.33], [-2.94, -6.73, 21.4], [-13.51, -10.24, 21.4], [-0.59, -1.07, 21.4], [-11.16, -4.58, 21.4], [-2.36, -0.05, 23.17], [-9.42, -5.65, 23.13], [-10.08, -10.34, 25.02], [-11.23, -6.76, 24.81], [-2.86, -4.54, 24.9], [-4.06, -1.09, 25.04], [-12.89, -8.52, 26.23], [-10.55, -2.81, 26.4], [-9.85, -6.78, 26.87], [-11.15, -10.29, 27.25], [-2.96, -0.98, 27.26], [-4.32, -4.59, 26.91], [-2.34, -5.61, 28.38], [-9.27, -4.39, 39.53], [-7.18, -5.65, 38.2], [-9.27, -4.39, 36.7], [-7.18, -5.65, 35.27], [-9.27, -4.39, 33.79], [-7.2, -5.63, 32.26], [-9.31, -4.32, 30.84], [-7.18, -5.43, 29.3], [-2.48, -5.65, 39.53], [-9.79, -6.91, 38.2], [-2.48, -5.65, 36.7], [-9.79, -6.91, 35.27], [-2.49, -5.65, 33.86], [-9.77, -6.91, 32.47], [-2.49, -5.65, 31.07], [-9.75, -6.96, 29.72], [-12.93, -10.68, 39.53], [-6.14, -0.62, 38.2], [-12.92, -10.67, 36.7], [-6.14, -0.63, 35.27], [-12.92, -10.68, 33.85], [-6.13, -0.64, 32.4], [-12.87, -10.7, 30.97], [-6.07, -0.61, 29.51], [-5.09, -6.91, 39.53], [-12.4, -8.16, 38.2], [-5.09, -6.91, 36.7], [-12.4, -8.17, 35.27], [-5.1, -6.9, 33.77], [-12.4, -8.17, 32.36], [-5.12, -6.9, 30.79], [-12.38, -8.25, 29.48], [-1.44, -0.62, 39.53], [-8.75, -1.88, 38.2], [-1.43, -0.62, 36.7], [-8.75, -1.88, 35.27], [-1.42, -0.64, 33.85], [-8.74, -1.89, 32.35], [-1.42, -0.63, 30.98], [-8.75, -1.76, 29.42], [-7.7, -8.16, 39.53], [-5.61, -9.42, 38.2], [-7.7, -8.16, 36.7], [-5.61, -9.42, 35.27], [-7.68, -8.16, 33.83], [-5.57, -9.42, 32.38], [-7.65, -8.23, 30.99], [-5.5, -9.59, 29.5], [-4.05, -1.88, 39.53], [-1.96, -3.14, 38.2], [-4.04, -1.88, 36.7], [-1.96, -3.14, 35.27], [-4.05, -1.88, 33.85], [-1.97, -3.13, 32.37], [-4.04, -1.85, 30.97], [-1.93, -2.96, 29.43], [-10.32, -9.42, 39.53], [-8.23, -10.68, 38.2], [-10.31, -9.42, 36.7], [-8.22, -10.68, 35.27], [-10.31, -9.43, 33.83], [-8.2, -10.69, 32.41], [-10.28, -9.45, 30.97], [-8.23, -10.72, 29.52], [-6.66, -3.14, 39.53], [-4.57, -4.39, 38.2], [-6.65, -3.14, 36.7], [-4.57, -4.4, 35.27], [-6.68, -3.15, 33.83], [-4.61, -4.38, 32.39], [-6.68, -3.09, 30.89], [-4.55, -4.27, 29.6]], "largest_force_eV_per_A": 0.035}, "notes_on_the_results": {"warnings": ["Alone, the slab of CdAs₂ has states deep in its gap, as a face that isn't fully reconstructed does. Its bare levels, the dipole and the work may therefore be far from a real surface's, and so may the line-up where the crystals hardly bond.", "The Fermi level has reached r²SCAN's own conduction band, whose carriers hold it back, so the barriers are less sure. The edges are read just behind the relaxed atoms.", "The joined cell has rearranged, moving an atom of Cd in CdAs₂ by 2.5 Å, and another search could end elsewhere."]}, "run_times": ["structure search with the learned potential PET-MAD and D3 (168 atoms): 279 s on 16 vCPUs (AMD EPYC).", "r²SCAN+rVV10 potentials and edges of a bulk crystal in our DFT code (6 atoms): 7 s on 16 vCPUs (AMD EPYC).", "HSE06 band edges of a bulk crystal in our DFT code (6 atoms): 24 s on 16 vCPUs (AMD EPYC).", "r²SCAN+rVV10 relaxation of a slab in our DFT code, 3 runs (72 to 168 atoms): 41 to 682 s each on 16 vCPUs (AMD EPYC, Intel Xeon).", "r²SCAN+rVV10 single point of a slab in our DFT code (168 atoms): 915 s on 60 vCPUs (AMD EPYC).", "r²SCAN+rVV10 single point of a slab in our DFT code, 2 runs (72 to 96 atoms): 56 to 173 s each on 16 vCPUs (AMD EPYC)."]}